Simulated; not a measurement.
{"material": "amorphous Sr₅₀Si₃₀Al₂₀ oxide", "family": "silicate, aluminate and oxynitride glasses", "design": {"Al": 20, "Mg": 0, "Sr": 50, "La": 0, "Y": 0, "Sc": 0, "Ta": 0, "Ti": 0, "nitrogen": 0}, "nominal_atomic_percent": {"Sr": 20.83, "Si": 12.5, "Al": 8.33, "O": 58.33}, "method": "One small cell of this glass, which a learned potential quenched from the melt. r²SCAN in the DFT code relaxed the atoms without spin, in a cell whose volume the potential had set, and HSE06 was run on the result. A gap lies between a cell's highest filled and lowest empty levels at Γ, so tail and defect states count. The formation energy is from the elements' crystals and O₂ and N₂ molecules, with no correction. The quench is many orders of magnitude faster than any real melt's, and the glass has no hydrogen or pores, so a deposited film may be denser or lighter. This composition may crystallise or unmix when it is really melted.", "check_against_measurements": "None of these values has been checked against measurements.", "atoms_in_the_cell": {"Al": 8, "O": 49, "Si": 10, "Sr": 17}, "shows_crystalline_order": false, "formation_energy_ev_per_atom": -3.18, "r2scan_gap_ev": 3.862, "hse06_gap_ev": 4.9, "relaxation": {"converged": true, "steps": 6, "energy_change_ev": -0.093, "largest_force_left_ev_per_angstrom": 0.053}, "structure_from_the_learned_potential": {"cubic_cell_side_angstrom": 10.818, "positions_angstrom": {"Al": [[0.999, 10.068, 7.791], [4.003, 10.186, 2.719], [1.154, 7.983, 5.083], [8.97, 0.18, 7.382], [8.766, 3.128, 4.136], [9.071, 5.203, 1.945], [2.057, 4.793, 8.987], [7.56, 6.002, 10.207]], "O": [[3.985, 2.967, 3.991], [5.784, 5.845, 10.367], [1.506, 4.812, 3.882], [5.907, 6.627, 4.347], [9.964, 2.432, 9.884], [2.946, 9.567, 1.441], [0.251, 4.8, 9.191], [1.817, 2.093, 2.475], [8.578, 10.053, 5.938], [5.884, 8.68, 6.15], [7.959, 7.253, 9.101], [2.402, 3.194, 8.443], [5.798, 1.066, 6.246], [4.181, 5.398, 6.686], [1.762, 8.416, 3.437], [0.31, 8.864, 8.876], [10.243, 4.394, 0.839], [8.323, 1.814, 7.044], [7.569, 8.625, 4.068], [3.074, 5.234, 10.375], [5.516, 0.384, 10.109], [0.395, 6.403, 5.579], [2.886, 7.404, 5.665], [8.311, 10.5, 8.884], [1.35, 9.363, 6.206], [9.936, 4.085, 5.086], [10.239, 8.615, 4.586], [4.95, 3.318, 0.031], [2.06, 6.26, 8.021], [1.86, 2.024, 5.293], [8.17, 3.918, 2.675], [5.039, 9.046, 3.632], [7.529, 1.074, 1.024], [1.108, 7.74, 0.895], [6.299, 3.442, 7.376], [10.682, 0.49, 7.306], [7.185, 2.84, 4.889], [4.465, 5.305, 1.762], [9.321, 1.528, 3.741], [5.274, 0.355, 1.978], [8.426, 4.543, 9.68], [10.126, 5.892, 3.127], [4.161, 7.807, 8.03], [2.554, 10.578, 8.482], [8.5, 7.315, 6.2], [0.26, 10.103, 1.815], [3.214, 0.363, 3.912], [6.77, 9.284, 0.629], [8.151, 6.354, 1.018]], "Si": [[8.791, 8.556, 5.249], [2.676, 1.98, 3.853], [9.932, 4.014, 10.085], [0.076, 5.284, 4.442], [4.584, 4.888, 0.17], [1.428, 8.967, 1.923], [6.875, 2.282, 6.411], [6.305, 0.028, 0.685], [3.348, 6.744, 7.099], [6.041, 8.19, 4.652]], "Sr": [[10.267, 1.65, 1.496], [0.235, 2.794, 7.128], [6.594, 5.917, 6.865], [6.372, 9.11, 8.645], [3.926, 2.936, 6.606], [0.347, 0.086, 4.482], [1.524, 5.483, 1.598], [3.301, 1.457, 10.145], [7.196, 0.283, 4.048], [6.078, 7.307, 1.843], [10.239, 6.881, 7.836], [3.754, 5.494, 4.216], [3.77, 9.932, 6.219], [2.54, 8.37, 9.807], [9.354, 9.044, 10.627], [5.841, 2.99, 2.358], [7.353, 2.126, 9.498]]}}, "structure_relaxed_by_dft": {"cubic_cell_side_angstrom": 10.818, "positions_angstrom": {"Al": [[0.991, 10.063, 7.793], [3.996, 10.197, 2.714], [1.136, 7.982, 5.076], [8.977, 0.174, 7.396], [8.761, 3.133, 4.144], [9.078, 5.198, 1.951], [2.075, 4.794, 8.976], [7.575, 5.984, 10.189]], "O": [[3.958, 2.985, 3.959], [5.801, 5.826, 10.366], [1.512, 4.819, 3.898], [5.91, 6.64, 4.351], [10.002, 2.418, 9.885], [2.924, 9.572, 1.445], [0.274, 4.799, 9.224], [1.716, 2.077, 2.543], [8.562, 10.022, 5.975], [5.873, 8.704, 6.139], [7.946, 7.244, 9.084], [2.416, 3.202, 8.418], [5.787, 1.109, 6.263], [4.183, 5.406, 6.668], [1.74, 8.412, 3.434], [0.29, 8.868, 8.881], [10.24, 4.356, 0.856], [8.318, 1.801, 7.049], [7.563, 8.64, 4.069], [3.085, 5.233, 10.369], [5.546, 0.386, 10.098], [0.362, 6.415, 5.58], [2.867, 7.392, 5.658], [8.309, 10.51, 8.907], [1.343, 9.353, 6.213], [9.941, 4.094, 5.079], [10.227, 8.623, 4.575], [4.949, 3.325, 0.053], [2.056, 6.264, 8.009], [1.883, 2.031, 5.323], [8.165, 3.92, 2.678], [5.031, 9.041, 3.616], [7.531, 1.07, 1.014], [1.12, 7.724, 0.892], [6.326, 3.472, 7.387], [10.687, 0.494, 7.294], [7.177, 2.843, 4.9], [4.467, 5.343, 1.755], [9.315, 1.527, 3.768], [5.26, 0.374, 1.96], [8.454, 4.522, 9.689], [10.145, 5.896, 3.114], [4.154, 7.802, 8.01], [2.548, 10.569, 8.476], [8.487, 7.299, 6.196], [0.25, 10.083, 1.793], [3.219, 0.378, 3.916], [6.759, 9.289, 0.629], [8.169, 6.337, 0.997]], "Si": [[8.785, 8.544, 5.252], [2.653, 1.991, 3.86], [9.956, 3.995, 10.098], [0.078, 5.298, 4.441], [4.587, 4.895, 0.177], [1.411, 8.947, 1.923], [6.882, 2.304, 6.431], [6.308, 0.033, 0.689], [3.343, 6.742, 7.082], [6.033, 8.209, 4.647]], "Sr": [[10.267, 1.62, 1.515], [0.28, 2.778, 7.086], [6.58, 5.951, 6.871], [6.369, 9.126, 8.633], [3.948, 2.955, 6.572], [0.346, 0.089, 4.481], [1.507, 5.454, 1.601], [3.342, 1.451, 10.09], [7.201, 0.29, 4.12], [6.133, 7.298, 1.851], [10.238, 6.873, 7.829], [3.75, 5.529, 4.195], [3.744, 9.926, 6.215], [2.528, 8.355, 9.792], [9.363, 9.046, 10.648], [5.829, 2.976, 2.348], [7.406, 2.104, 9.509]]}}, "run_times": ["a learned potential's quench at 7 K/ps in LAMMPS, 4 melts to a run, 4 runs (396 to 403 atoms): 2,318 to 2,342 s each on 4 vCPUs (Intel Xeon).", "a learned potential's quench of 6 small cells in LAMMPS (79 atoms): 168 s on 4 vCPUs (AMD EPYC).", "r²SCAN relaxation, 6 runs (77 to 84 atoms): 19 to 51 s each on 16 vCPUs (AMD EPYC, Intel Xeon).", "r²SCAN single point, 6 runs (77 to 84 atoms): 5 to 19 s each on 16 vCPUs (AMD EPYC, Intel Xeon).", "HSE06 single point, 6 runs (77 to 84 atoms): 14 to 30 s each on 16 vCPUs (AMD EPYC, Intel Xeon)."]}